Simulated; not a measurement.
{"property": "how strain changes a point defect's energies", "host": "SiGe ordered as zinc blende", "formula": "SiGe", "defect": "a vacancy of Si paired with an interstitial H", "symbol": "v_Si–H_i", "method": "Plane-wave PAW DFT, in a supercell of 256 sites with one k-point away from Γ, Gaussian smearing of 0.01 eV and no symmetry, at 0 K and without vibrations, dispersion or spin–orbit coupling. Each charge starts from its own lowest site, structure and spin, which a search of many sites, rebonded shapes and random moves had found in r²SCAN and HSE06, without strain and with an older build. Other low shapes or spins were tried again here, and any that came lower was taken. HSE06 relaxed the atoms to 0.005 eV/Å without strain, and to 0.01 at each strain of the series. DD-r²SCAN and r²SCAN each moved the atoms again, without strain. Each method has its own lattice and elastic constants, and its cutoff's middle is 510 eV in HSE06, 570 eV in DD-r²SCAN and 570 eV in r²SCAN. DD-r²SCAN is a dielectric-dependent global hybrid on r²SCAN, whose 7.7% of exact exchange is the inverse of r²SCAN's optical permittivity. G₀W₀ gives only the slope of the host's gap, on r²SCAN's orbitals and lattice and among 6×6×6 k-points. Each relaxed cell was searched for lower electronic states, with an open shell's net spin held. A strained one starts from the unstrained structure and magnetic order, so another form may come lower under strain. Dipoles come from the stress less the perfect supercell's, averaged over the defect's own symmetry. Charged formation energies have Kumagai and Oba's correction, with r²SCAN's static permittivity and its slope in the strain. Their dipoles take the band edge's own slope, in place of the program's estimated offset.", "known_error": "Against measurements, and as a share of their mean size, HSE06 missed the volumes of 12 dopants in Si, Ge, GaAs and diamond by 20% on average, the pressure shifts of 16 levels in Si, Ge, GaAs and InP by 19%, and the traceless dipoles of 6 defects in Si and diamond by 26%, with every clear sign right. Most of those levels' shifts are largely the band's own. No other host was checked, and so no oxide or nitride.", "definitions": "Strain and stress are positive in tension. The conventional cell's a lies along x and its b in the plane of x and y, and tensors are listed as xx, yy, zz, yz, xz and xy. The elastic dipole is minus the formation energy's slope in the strain, with the atoms' chemical potentials fixed. The relaxation volume is that energy's slope in the pressure, where 1 Å³ is 6.24 meV/GPa. It's the crystal's change of volume at a fixed number of sites. An atom's listed neighbours are only its nearest, and may leave out bonds that are over about a tenth longer. So these volumes and the series leave out the new site that a vacancy's atom may take elsewhere, which its formation volume and enthalpy would include. A charged defect's values depend on where its electrons go, and have the Fermi level tied to the valence band's top unless they name the conduction band. Where a strain splits either edge, dipoles and slopes take its mean, while the series takes the highest valence state and the lowest conduction one. Under biaxial strain the crystal is a film on the named plane with a free face, and under uniaxial stress a bar along the named direction with free sides, both by linear elasticity. Slopes are for the printed orientation under each equivalent plane or direction. The series takes at each sign the one that lowers the energy most, as if the defect could turn. Each charge is oriented and turned by itself, so the difference of two charges' printed slopes needn't be a level's.", "notes": ["At the charge -1: Another spin lay close in the search, so the spin is uncertain.", "By the search it can also take the charge -3 and -2, at which it wasn't strained.", "At a biaxial strain of -2% in HSE06, the charge +1 may have changed its form, as an atom moved 0.43 Å.", "At a biaxial strain of -1% in HSE06, the charge +1 may have changed its form, as an atom moved 0.34 Å and its energy is 23 meV lower than the stresses account for.", "At a uniaxial strain of -1% in HSE06, the charge +1 may have changed its form, as an atom moved 0.34 Å."], "host_crystal": {"space_group": "F-43m", "a_b_c_Å": {"HSE06": [5.551, 5.551, 5.551], "DD-r²SCAN": [5.538, 5.538, 5.538], "r²SCAN": [5.547, 5.547, 5.547]}, "volume_per_atom_Å3": {"HSE06": 21.38, "DD-r²SCAN": 21.24, "r²SCAN": 21.33}, "bulk_modulus_GPa": {"HSE06": 85, "DD-r²SCAN": 87, "r²SCAN": 84}, "elastic_constants_in_HSE06_GPa": {"C11": 150, "C12": 53, "C44": 76}, "band_gap_eV": {"HSE06": 1.1, "DD-r²SCAN": 1.08, "r²SCAN": 0.77}, "gap_under_pressure_meV_per_GPa": {"HSE06": -17.4, "DD-r²SCAN": -16.5, "r²SCAN": -17.6, "G₀W₀": -11.4}, "dipole_to_add_per_unit_charge_for_the_conduction_band_in_HSE06_eV": [-1.5, -1.5, -1.5, 0.0, 0.0, 0.0]}, "states": [{"charge": 1, "net_spin_μB": 0, "structure_in_HSE06": {"point_group_within_0.04_Å": "3m", "in_words": "One H has 1 Ge at 1.53 Å, and lies 1.04 Å from a site of Si, which in the perfect crystal has 4 neighbours at a mean 2.40 Å.", "nearest_atoms_Å": ["H 0.00 0.00 0.00", "Ge 0.88 0.88 0.88"]}, "Bader_charges_and_volumes_in_HSE06": "H -0.35 e and 8.8 Å³; the perfect host's Ge -0.29 e and 23.2 Å³; the perfect host's Si +0.29 e and 19.5 Å³", "elastic_dipole_eV": {"HSE06": [-1.2, -1.2, -1.2, 4.6, 4.6, 4.6], "DD-r²SCAN": [-1.3, -1.3, -1.3, 4.6, 4.6, 4.6], "r²SCAN": [-1.4, -1.4, -1.4, 4.5, 4.5, 4.5]}, "relaxation_volume_Å3": {"HSE06": -2.3, "DD-r²SCAN": -2.4, "r²SCAN": -2.6}, "relaxation_volume_with_the_Fermi_level_at_the_conduction_band_Å3": {"HSE06": -5.1, "DD-r²SCAN": -5.0, "r²SCAN": -5.4}, "slopes_of_the_formation_energy": {"meV_per_%_of_biaxial_strain": {"(0 0 1), (0 1 0), (1 0 0)": {"HSE06": 16, "DD-r²SCAN": 17, "r²SCAN": 18}}, "meV_per_%_of_strain_under_uniaxial_stress": {"[1 1 0], [0 1 1], [1 0 1]": {"HSE06": -40, "DD-r²SCAN": -40, "r²SCAN": -38}, "[1 -1 0], [1 0 -1], [0 1 -1]": {"HSE06": 55, "DD-r²SCAN": 56, "r²SCAN": 55}}}}, {"charge": 0, "net_spin_μB": 1, "structure_in_HSE06": {"point_group_within_0.04_Å": "m", "in_words": "One H has 1 Ge at 1.53 Å, and lies 1.05 Å from a site of Si, which in the perfect crystal has 4 neighbours at a mean 2.40 Å. The host's other largest moves are Ge by 0.34 Å and Ge by 0.34 Å. The largest moments, in μB, are 0.43 on Ge.", "nearest_atoms_Å": ["H 0.00 0.00 0.00", "Ge 0.80 0.92 0.92", "Ge -2.12 0.57 -1.72", "Ge -2.12 -1.72 0.57", "Ge 0.66 -1.94 -1.94"]}, "Bader_charges_and_volumes_in_HSE06": "H -0.34 e and 8.2 Å³", "elastic_dipole_eV": {"HSE06": [1.8, -6.2, -6.2, 7.7, 1.9, 1.9], "DD-r²SCAN": [1.9, -5.6, -5.6, 7.3, 1.8, 1.8], "r²SCAN": [1.5, -5.2, -5.2, 6.8, 1.9, 1.9]}, "relaxation_volume_Å3": {"HSE06": -6.6, "DD-r²SCAN": -5.7, "r²SCAN": -5.7}, "slopes_of_the_formation_energy": {"meV_per_%_of_biaxial_strain": {"(0 0 1), (0 1 0)": {"HSE06": 0, "DD-r²SCAN": -3, "r²SCAN": 1}, "(1 0 0)": {"HSE06": 135, "DD-r²SCAN": 126, "r²SCAN": 115}}, "meV_per_%_of_strain_under_uniaxial_stress": {"[1 1 0], [1 0 1]": {"HSE06": -19, "DD-r²SCAN": -20, "r²SCAN": -19}, "[1 -1 0], [1 0 -1]": {"HSE06": 20, "DD-r²SCAN": 18, "r²SCAN": 20}, "[0 1 1]": {"HSE06": -15, "DD-r²SCAN": -14, "r²SCAN": -15}, "[0 1 -1]": {"HSE06": 145, "DD-r²SCAN": 136, "r²SCAN": 125}}}}, {"charge": -1, "net_spin_μB": 2, "structure_in_HSE06": {"point_group_within_0.04_Å": "3m", "in_words": "One H has 1 Ge at 1.53 Å, and lies 1.03 Å from a site of Si, which in the perfect crystal has 4 neighbours at a mean 2.40 Å. The largest moments, in μB, are 0.30 on Ge, 0.30 on Ge and 0.30 on Ge.", "nearest_atoms_Å": ["H 0.00 0.00 0.00", "Ge 0.89 0.88 0.88", "Ge 0.61 -1.89 -1.89", "Ge -1.89 0.60 -1.89", "Ge -1.89 -1.89 0.61"]}, "Bader_charges_and_volumes_in_HSE06": "H -0.32 e and 7.7 Å³", "elastic_dipole_eV": {"HSE06": [-3.4, -3.4, -3.4, 2.5, 2.5, 2.5], "DD-r²SCAN": [-3.2, -3.2, -3.2, 2.4, 2.4, 2.4], "r²SCAN": [-3.2, -3.2, -3.2, 2.3, 2.3, 2.3]}, "relaxation_volume_Å3": {"HSE06": -6.5, "DD-r²SCAN": -5.9, "r²SCAN": -6.1}, "relaxation_volume_with_the_Fermi_level_at_the_conduction_band_Å3": {"HSE06": -3.7, "DD-r²SCAN": -3.3, "r²SCAN": -3.3}, "slopes_of_the_formation_energy": {"meV_per_%_of_biaxial_strain": {"(0 0 1), (0 1 0), (1 0 0)": {"HSE06": 44, "DD-r²SCAN": 42, "r²SCAN": 42}}, "meV_per_%_of_strain_under_uniaxial_stress": {"[1 1 0], [0 1 1], [1 0 1]": {"HSE06": -5, "DD-r²SCAN": -5, "r²SCAN": -4}, "[1 -1 0], [1 0 -1], [0 1 -1]": {"HSE06": 48, "DD-r²SCAN": 45, "r²SCAN": 44}}}}], "levels": [{"transition": "(+1/0)", "above_the_valence_band_eV": {"HSE06": 0.14, "DD-r²SCAN": 0.1, "r²SCAN": 0.0}, "growth_of_its_distance_from_the_valence_band_meV_per_GPa": {"HSE06": -27, "DD-r²SCAN": -21, "r²SCAN": -19}, "growth_of_its_distance_from_the_conduction_band_meV_per_GPa": {"HSE06": 10, "DD-r²SCAN": 4, "r²SCAN": 2}}, {"transition": "(0/-1)", "above_the_valence_band_eV": {"HSE06": 0.46, "DD-r²SCAN": 0.41, "r²SCAN": 0.28}, "growth_of_its_distance_from_the_valence_band_meV_per_GPa": {"HSE06": 1, "DD-r²SCAN": -1, "r²SCAN": -3}, "growth_of_its_distance_from_the_conduction_band_meV_per_GPa": {"HSE06": -18, "DD-r²SCAN": -15, "r²SCAN": -15}}], "agreement_of_the_methods": "Each of the defect's volumes and slopes has 3 methods. Of the 18 that aren't close to zero, they agree on every sign, and their range is a median 12% of the largest size. They agree on the order of the charges' volumes.", "series_in_HSE06": {"hydrostatic_pressure": {"volume_change_%": [-1.5, 0.0, 1.5], "pressure_GPa": [1.32, 0.0, -1.23], "band_gap_eV": [1.074, 1.096, 1.118], "charge_+1": {"change_in_formation_energy_meV": [-29, 0, 10], "the_same_at_the_conduction_band_meV": [-51, 0, 31], "mean_distance_from_H_to_its_1_nearest_Ge_Å": [1.527, 1.529, 1.531]}, "charge_0": {"change_in_formation_energy_meV": [-63, 0, 43], "mean_distance_from_H_to_its_1_nearest_Ge_Å": [1.533, 1.534, 1.535]}, "charge_-1": {"change_in_formation_energy_meV": [-61, 0, 43], "mean_distance_from_H_to_its_1_nearest_Ge_Å": [1.53, 1.532, 1.534]}, "(+1/0)_above_the_valence_band_eV": [0.106, 0.14, 0.173], "(0/-1)_above_the_valence_band_eV": [0.46, 0.458, 0.458]}, "biaxial_strain_on_(0 0 1)_unless_another_is_named": {"strain_%": [-2.0, -1.0, 0.0, 1.0, 2.0], "stress_GPa": [-3.53, -1.71, 0.0, 1.6, 3.09], "volume_change_per_unit_strain": 1.29, "band_gap_eV": [0.855, 0.978, 1.096, 0.923, 0.756], "rise_of_the_valence_top_beyond_its_mean_slope_meV": [99, 47, 0, 88, 174], "what_spin–orbit_coupling_would_add_to_that_rise_meV": [1, 0, 0, -29, -41], "charge_+1": {"change_in_formation_energy_meV": [-211, -62, 0, 69, 95], "the_same_at_the_conduction_band_meV": [-453, -180, 0, -105, -246], "mean_distance_from_H_to_its_1_nearest_Ge_Å": [1.549, 1.538, 1.529, 1.533, 1.536]}, "charge_0": {"plane": ["(1 0 0)", "(1 0 0)", null, "(0 0 1)", "(0 0 1)"], "change_in_formation_energy_meV": [-380, -164, 0, -16, -60], "mean_distance_from_H_to_its_1_nearest_Ge_Å": [1.543, 1.537, 1.534, 1.536, 1.539]}, "charge_-1": {"change_in_formation_energy_meV": [-290, -117, 0, -64, -161], "mean_distance_from_H_to_its_1_nearest_Ge_Å": [1.536, 1.532, 1.532, 1.534, 1.537]}, "(+1/0)_above_the_valence_band_eV": [-0.03, 0.038, 0.14, 0.055, -0.015], "notes": ["At -2% and +2%, (+1/0) lies in the valence band, so the charge +1 isn't stable in the gap there, though the supercell holds it."], "(0/-1)_above_the_valence_band_eV": [0.548, 0.504, 0.458, 0.409, 0.357]}, "uniaxial_stress_along_[1 1 0]_unless_another_is_named": {"strain_%": [-1.0, 0.0, 1.0], "stress_GPa": [-1.62, 0.0, 1.55], "volume_change_per_unit_strain": 0.62, "band_gap_eV": [0.99, 1.096, 1.006], "rise_of_the_valence_top_beyond_its_mean_slope_meV": [71, 0, 42], "what_spin–orbit_coupling_would_add_to_that_rise_meV": [-25, 0, -8], "charge_+1": {"direction": ["[1 -1 0]", null, "[1 1 0]"], "change_in_formation_energy_meV": [-33, 0, -8], "the_same_at_the_conduction_band_meV": [-140, 0, -98], "mean_distance_from_H_to_its_1_nearest_Ge_Å": [1.534, 1.529, 1.532]}, "charge_0": {"direction": ["[0 1 -1]", null, "[1 1 0]"], "change_in_formation_energy_meV": [-160, 0, -25], "mean_distance_from_H_to_its_1_nearest_Ge_Å": [1.535, 1.534, 1.536]}, "charge_-1": {"direction": ["[1 -1 0]", null, "[1 1 0]"], "change_in_formation_energy_meV": [-129, 0, -53], "mean_distance_from_H_to_its_1_nearest_Ge_Å": [1.532, 1.532, 1.533]}, "(+1/0)_above_the_valence_band_eV": [0.013, 0.14, 0.123], "(0/-1)_above_the_valence_band_eV": [0.488, 0.458, 0.429]}}, "run_times": ["HSE06 relaxation and search for lower states of the perfect supercell, in the DFT code (256 atoms): 78 s on one H200.", "HSE06 relaxation and search for lower states, in the DFT code, 4 runs (256 atoms): 88 to 109 s each on one H200.", "HSE06 relaxations and searches for lower states under strain of the perfect supercell, in the DFT code, 4 runs (256 atoms): 139 to 271 s each on one H200.", "HSE06 relaxations and searches for lower states under strain of the perfect supercell, in the DFT code, 2 runs (256 atoms): 153 to 154 s each on one H100.", "HSE06 relaxations and searches for lower states under strain, in the DFT code, 3 runs (256 atoms): 640 to 736 s each on one H200.", "r²SCAN relaxation and search for lower states of the perfect supercell, in the DFT code (256 atoms): 176 s on 32 vCPUs (AMD EPYC).", "r²SCAN relaxation, in the DFT code, 2 runs (256 atoms): 302 to 748 s each on 32 vCPUs (Intel Xeon).", "HSE06 relaxation, in the DFT code, 2 runs (256 atoms): 33 to 43 s each on one H200.", "DD-r²SCAN relaxation and search for lower states of the perfect supercell, in the DFT code (256 atoms): 102 s on one H200.", "DD-r²SCAN relaxation and search for lower states, in the DFT code, 3 runs (256 atoms): 109 to 117 s each on one H200.", "r²SCAN relaxation and search for lower states, in the DFT code, 3 runs (256 atoms): 400 to 1,418 s each on 32 vCPUs (AMD EPYC, Intel Xeon)."]}